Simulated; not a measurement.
{"title": "Diffusion of O through β-W, as an interstitial", "series": ["Light impurities in β-W, between the sites", "O in elemental metals, between the sites"], "method": "Plane-wave PAW DFT in VASP 6.6.1, in a neutral periodic cell of the ideal crystal, of fixed size, with no spin–orbit coupling. The supercells have no spin, though PBEsol tested the guest's main structures for a moment. The learned potentials PET-MAD-S 1.6 and PET-OMAD-S 1.0 proposed structures and shaped the optimiser's steps, and give none of the values. r²SCAN relaxed them with quicker settings: a coarse 2×2×2 k-mesh, a smearing of 0.2 eV, a cutoff of 400 eV, and softer PAW datasets, some with fewer semicore shells. Those also gave the guest's force constants, by central differences with the host held still. Its final energies are single points at 500 eV, with the recommended or harder datasets, on a 4×4×4 mesh in the coarse mesh's density (Harris's energy), extrapolated from a smearing of 0.1 eV to none. For those each structure was given any symmetry that it had within 0.1 Å, and stretched to those datasets' lattice, which was relaxed at 800 eV. r²SCAN+rVV10, PBEsol and RPBE gave single points at those structures on the coarse mesh, stretched to each one's own lattice (for r²SCAN+rVV10 only to first order, by the pressure), and take r²SCAN's correction for the mesh and its force constants. Each relaxed its own gases and elements.", "search": "Between them the potentials found 4 forms and tried 63 paths. r²SCAN's runs on those that could matter numbered 7 for single points, 1 for relaxations and 1 for searches for saddles. Each new saddle that converged was followed down to its ends. Twenty random cases were searched again, harder and from another seed but with the same potentials. They gave no path that was over 0.02 eV (1%) lower. The guest may push out a host atom that stays near, but the crystal has no other defect. In a real film, grain boundaries are often much faster than the lattice.", "definitions": "A migration barrier is the highest saddle of the lowest path found on which the guest can travel without end in those directions, over its lowest form. Directions are on the conventional cell's three axes. The diffusivity is a lone interstitial's, from harmonic transition-state theory for each hop found, summed over the crystal's network of them. It counts only the guest's own vibrations, and leaves out the host's, tunnelling, recrossing, expansion, melting and changes of phase. The theory fails where a barrier is under a few kT, and an error of 0.1 eV is 0.75 decades at 400 °C. The activation energy and D₀ are those of the tangent to ln D against 1/kT. The permeability is the interstitials' steady flux times a film's thickness, with 1 bar of each named gas on one side and no guest on the other. It assumes a dilute solution, surfaces in equilibrium with the gases, and that no compound of the guest forms, so under a reactive gas it's only a coefficient, to be scaled down to the guest's real activity. A relaxation volume is the defect's swelling of the crystal at a fixed shape: the rise in the cell's pressure times its volume, over the bulk modulus for an even scaling of the perfect crystal. A free crystal's can differ much where the crystal is anisotropic or its atoms shift under pressure, and a small one even in sign. The strain energy is roughly what the even swelling would release, and hasn't been taken off.", "known_errors": "The main method was set against measurements of B, C, N or O in metals, few of which are the metals of chips: 17 activation energies were off by 11% on average (0.16 eV, at worst 0.59, and 8 too high), and their changes between hosts by 43%, with the right sign in 26 of the 27 large ones; 14 diffusivities were off by 1.3 decades on average (at worst 2.8, and 2 too high). That missed our marks for the diffusivities. Any other quantity here is unchecked. In tests, a still finer mesh moved barriers by up to 0.04 eV (3%) in eight cases, harder datasets at 600 eV by up to 0.01 eV (1%) in six, and a self-consistent density by as much in five. The fine mesh's own correction can be 0.2 eV (about 10%), so the path that the coarse one chose may not be quite the lowest. The cell's size wasn't tested. Relaxation volumes come from the coarse mesh, and were up to 12% off for five interstitials, and probably about 20% for copper's vacancy, though one doubtful test gave 50%. A hop that seemed to lie well under the highest had only one single point, which can miss its top.", "host": {"name": "β-W", "structure": "A15 (the β phase)", "space_group": "Pm-3n (223)", "r²SCAN lattice constants, Å": [5.061, 5.061, 5.061], "r²SCAN bulk modulus, under a uniform stretch with no relaxation, GPa": 316, "supercell": "128 sites, about 14 Å or more from their images"}, "traps": "In r²SCAN, a vacancy binds this guest by 1.74 eV. Such traps lower the effective diffusivity, but not the steady permeation by interstitials.", "values": {"migration barrier in all three dimensions, eV": {"static": {"r²SCAN": 1.2, "r²SCAN+rVV10": 1.22, "PBEsol": 1.24, "RPBE": 1.1}, "with zero-point energies": {"r²SCAN": 1.17, "r²SCAN+rVV10": 1.2, "PBEsol": 1.21, "RPBE": 1.08}}, "agreement": "r²SCAN, r²SCAN+rVV10, PBEsol and RPBE put the lowest static barrier from 1.10 to 1.24 eV, a spread of 12% of r²SCAN's value.", "diffusivity": {"log₁₀ D, with D in m²/s": {"100 °C": {"r²SCAN": -22.5, "r²SCAN+rVV10": -22.9, "PBEsol": -23.0, "RPBE": -21.2}, "400 °C": {"r²SCAN": -15.3, "r²SCAN+rVV10": -15.5, "PBEsol": -15.6, "RPBE": -14.6}, "800 °C": {"r²SCAN": -12.0, "r²SCAN+rVV10": -12.1, "PBEsol": -12.2, "RPBE": -11.5}}, "activation energy at 400 °C, eV": {"r²SCAN": 1.19, "r²SCAN+rVV10": 1.22, "PBEsol": 1.23, "RPBE": 1.1}, "log₁₀ D₀ at 400 °C, with D₀ in m²/s": {"r²SCAN": -6.4, "r²SCAN+rVV10": -6.4, "PBEsol": -6.4, "RPBE": -6.4}}, "log₁₀ of the permeability, in atoms m⁻¹ s⁻¹": {"under O₂": {"100 °C": {"r²SCAN": 5.7, "r²SCAN+rVV10": 7.0, "PBEsol": 8.4, "RPBE": 0.7}, "400 °C": {"r²SCAN": 10.9, "r²SCAN+rVV10": 11.6, "PBEsol": 12.4, "RPBE": 8.2}, "800 °C": {"r²SCAN": 13.4, "r²SCAN+rVV10": 13.8, "PBEsol": 14.3, "RPBE": 11.7}}, "under H₂O and H₂": {"100 °C": {"r²SCAN": -22.6, "r²SCAN+rVV10": -21.3, "PBEsol": -22.0, "RPBE": -26.0}, "400 °C": {"r²SCAN": -3.6, "r²SCAN+rVV10": -2.9, "PBEsol": -3.3, "RPBE": -5.5}, "800 °C": {"r²SCAN": 5.3, "r²SCAN+rVV10": 5.8, "PBEsol": 5.5, "RPBE": 4.1}}}}, "the lowest form, in r²SCAN": {"form": "The guest lies 1.79 Å from the nearest site, which is one of W.", "guest's nearest atoms' distances, Å": {"W": [2.01, 2.01, 2.01, 2.13, 2.13]}, "guest's Bader charge, e": -1.29, "guest's Bader volume, Å³": 7.5, "quanta of the guest's vibrations, meV": [61, 80, 80], "relaxation volume, Å³": 6.8, "strain energy of the fixed cell, eV": 0.02, "atoms around the guest (x y z from it, Å)": "W 0.00 -1.42 -1.42; W 1.42 0.00 1.42; W -1.42 1.42 0.00; W -1.23 -1.23 1.23; W 1.23 1.23 -1.23; W -2.57 -1.29 -1.30; W -1.29 1.30 2.57; W 1.30 -2.57 1.29; W 2.57 -1.30 -1.29; W -1.30 1.29 -2.57; W 1.29 2.57 1.30"}, "the highest saddle for travel in all three dimensions, in r²SCAN": {"on a hop in which": "the guest moves 1.38 Å", "form": "The guest lies 1.62 Å from the nearest site, which is one of W.", "guest's nearest atoms' distances, Å": {"W": [1.94, 1.96, 1.96, 2.32, 2.5]}, "guest's Bader charge, e": -1.26, "guest's Bader volume, Å³": 7.9, "quanta of the guest's vibrations across the path, meV": [74, 97], "relaxation volume, Å³": 8.5, "strain energy of the fixed cell, eV": 0.03, "atoms around the guest (x y z from it, Å)": "W 1.18 0.81 -1.30; W 1.03 -0.58 1.56; W -1.83 -0.66 0.18; W 1.00 -1.79 -1.08; W -0.29 2.00 1.47; W -1.58 1.99 -1.12; W -1.64 -0.55 -2.39; W -1.59 -0.57 2.74; W 2.26 2.01 1.45; W -0.32 -3.12 1.46"}, "path": {"about": "These hops can be repeated without end, with any steps between forms that differ by under 0.35 Å, which are taken to have no barrier and aren't listed. Energies here are r²SCAN's with the quicker settings, which can be 0.1 eV or more off, over form A, which is the lowest. A form with no energy wasn't fully relaxed in DFT, and its shape may be a learned potential's.", "forms": {"A": {"energy, eV": 0.0, "form": "The guest lies 1.79 Å from the nearest site, which is one of W.", "guest's nearest atoms' distances, Å": {"W": [2.01, 2.01, 2.01, 2.13, 2.13]}}, "B": {"energy, eV": null, "form": "The guest lies 1.71 Å from the nearest site, which is one of W.", "guest's nearest atoms' distances, Å": {"W": [1.95, 1.96, 1.96, 1.96]}}}, "hops": [{"from": "A", "to": "B", "in which": "the guest moves 1.38 Å", "top, eV": 1.2}, {"from": "B", "to": "A", "in which": "the guest moves 1.38 Å", "top, eV": 1.2}]}, "run_times": ["a perfect crystal, relaxed in r²SCAN in VASP, 3 runs (1 to 8 atoms): 75 to 435 s each on 32 vCPUs (AMD EPYC).", "a perfect crystal, relaxed in PBEsol in VASP, 2 runs (1 to 8 atoms): 55 to 154 s each on 32 vCPUs (AMD EPYC).", "a perfect crystal, relaxed in RPBE in VASP, 2 runs (1 to 8 atoms): 168 to 237 s each on 32 vCPUs (AMD EPYC, Intel Xeon).", "a perfect crystal, relaxed in r²SCAN+rVV10 in VASP, 2 runs (1 to 8 atoms): 73 to 271 s each on 32 vCPUs (AMD EPYC).", "a reference gas, relaxed in r²SCAN in VASP, with its vibrations, 3 runs (2 to 3 atoms): 197 to 478 s each on 16 vCPUs (AMD EPYC).", "a reference gas, relaxed in PBEsol in VASP, with its vibrations, 3 runs (2 to 3 atoms): 195 to 297 s each on 16 vCPUs (AMD EPYC, Intel Xeon).", "a reference gas, relaxed in RPBE in VASP, with its vibrations, 3 runs (2 to 3 atoms): 90 to 297 s each on 16 vCPUs (AMD EPYC, Intel Xeon).", "a reference gas, relaxed in r²SCAN+rVV10 in VASP, with its vibrations, 3 runs (2 to 3 atoms): 550 to 1,077 s each on 16 vCPUs (AMD EPYC).", "single points in r²SCAN and r²SCAN+rVV10 in VASP, with Bader charges by critic2, and r²SCAN's levels on the fine mesh, 3 runs (128 to 129 atoms): 5,396 to 22,417 s each on 32 vCPUs (AMD EPYC).", "a PBEsol single point in VASP, on the coarse mesh, 3 runs (128 to 129 atoms): 1,769 to 2,439 s each on 16 vCPUs (AMD EPYC).", "a RPBE single point in VASP, on the coarse mesh, 3 runs (128 to 129 atoms): 1,753 to 2,218 s each on 16 vCPUs (AMD EPYC).", "a search for forms and paths with the learned potential PET-MAD-S 1.6, which only proposes structures (129 atoms): 3,718 s on 8 vCPUs (AMD EPYC).", "a search for forms and paths with the learned potential PET-OMAD-S 1.0, which only proposes structures (129 atoms): 801 s on 8 vCPUs (AMD EPYC).", "the choice of the next runs, with any further paths from the learned potential PET-MAD-S 1.6, 3 runs: 2 s each on 4 vCPUs (AMD EPYC, Intel Xeon).", "a r²SCAN single point in VASP, to screen a proposed structure, 7 runs (129 atoms): 1,913 to 3,163 s each on 16 vCPUs (AMD EPYC).", "a r²SCAN relaxation in VASP, with the guest's force constants (129 atoms): 7,150 s on 32 vCPUs (AMD EPYC).", "a r²SCAN search for a saddle in VASP, with the guest's force constants and a descent to its ends (129 atoms): 21,187 s on 32 vCPUs (AMD EPYC).", "PBEsol single points in VASP, with and without spin, 2 runs (129 atoms): 4,161 to 4,550 s each on 16 vCPUs (AMD EPYC, Intel Xeon)."]}